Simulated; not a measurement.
{"formula": "RaSiH6", "space_group": "R-3m", "property": "Bader charges", "method": {"name": "r²SCAN, with Bader's analysis of the density", "program": "our DFT code", "known_error": "In our tests on over 100 crystals, our DFT code's and VASP's mean charges of an element differed by 0.01 e in the median, and by about 0.3 e at most, in perchlorates, where our DFT code's match a calculation with all the electrons."}, "notes": ["A Bader charge is not an oxidation state: in a salt it's usually smaller, and in an alloy it also counts how the atoms share the space.", "Our own script averages the atoms' charges, and gives any maximum of the density on a bond between two like atoms of a non-metal or metalloid to those atoms.", "The values leave out spin–orbit coupling.", "The remaining notes are on the crystal's structure and ground state.", "Nearly all the compounds of Ra from which the hull is built are copies of like elements' compounds, so a missing competing phase is likelier than usual.", "The gap in r²SCAN is typically 20 to 30% too narrow, by our tests."], "values": {"mean_charges_e": {"Ra": 1.54, "Si": 2.81, "H": -0.72}, "mean_basin_volumes_Å3": {"Ra": 29.4, "Si": 4.6, "H": 10.3}}, "structure": {"cell": {"a": 7.004, "c": 6.771}, "sites": [["Ra", "3a", 0, 0, 0], ["Si", "3b", 0, 0, 0.5], ["H", "18h", 0.1055, 0.8945, 0.6405]], "relaxed_in": "r²SCAN", "starting_structure": "a guess, made by putting other elements into another crystal's structure, with its cell estimated from like compounds, by learned potentials and a fit to DFT's volumes"}, "ground_state": {"method": "r²SCAN", "program": "our DFT code", "energy_above_hull_meV_per_atom": 0, "magnetic_order": "none"}, "run_times": {"this_property": ["Our DFT code, r²SCAN single point with Bader charges (8 atoms, 432 k-points): 11 s on 4 vCPUs (Intel Xeon)."]}}